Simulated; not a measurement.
{"property": "nucleation of a metal on a surface: a small cluster", "metal": "W", "atoms": 3, "substrate": "chlorinated monoclinic HfO₂(-111), with 2.3 terminal Cl and 6.9 bridging Cl per nm²", "series": ["W clusters on chlorinated monoclinic HfO₂(-111), with 2.3 terminal Cl and 6.9 bridging Cl per nm², by the number of atoms", "Clusters of 3 atoms on chlorinated monoclinic HfO₂(-111), with 2.3 terminal Cl and 6.9 bridging Cl per nm², by the metal", "Clusters of 3 W atoms, by the substrate"], "slab": "The slab was cut from the bulk crystal, with 3 trilayers, of which the lowest is held. Some of the top layer's O were each exchanged for two Cl, at places that were sought with the learned potential PET-MAD and ranked in r²SCAN+rVV10. Its back has the same ending, which is held too. Its cell has 120 atoms. Its Cl are crowded, as close as about 3 Å, so a metal that takes one off also releases strain.", "method": "Plane-wave PAW DFT, with a dipole correction, a 2×2 k-mesh and 0.03 eV of Gaussian smearing, from which the energies are extrapolated to none. r²SCAN+rVV10 (cutoff 570 eV) chose the structures. PBEsol (510 eV) and rev-vdW-DF2 (510 eV) relaxed those again wherever they give a value, with no wider search. All are on r²SCAN+rVV10's lattice. In the DFT code each final energy had a search for lower electronic states with collinear spins, which doesn't try every magnetic order. There is no spin–orbit, zero-point or thermal term, and no vibrations were calculated. The free atom is in each method's lowest state, which needn't be the real atom's.", "search": "The learned potentials PET-MAD-S v1.6.0 and PET-OMat-S v1.0.0 (with D3) and a third one relaxed 530 random, grown and altered starts, and any that split or came within 4.3 Å of its periodic image was dropped. r²SCAN+rVV10 at 450 eV on a 1×1 k-mesh shifted off Γ began to relax 8 of their low structures, and went on with 2, of which 1 had the full settings. A potential also chose some of the relaxations' steps, but every structure here ends on DFT's own forces (at most 0.06 eV/Å, or 0.08 in the other relaxed methods).", "definitions": "On the learned potentials most of this metal's clusters break bonds of this surface, so flat and heaped ones aren't compared. The energies are of the lowest structure that was met by relaxing clusters onto the surface, and include any reaction, so the binding against free atoms is only a lower bound. A positive binding is a gain.", "known_errors": "This method missed our own marks against measurements. In r²SCAN+rVV10, dimers' binding on metals had a median error of 47% (0.09 eV; always guessing the measured median gives 34%), too strong in 6 of 14, with the right sign in 10 of 11 changes over 0.1 eV. Lone atoms' binding, nearly all on metals, had a median error of 26% (0.53 eV; always guessing the measured median gives 15%), too strong in 21 of 26, with the right sign in 48 of 62 changes over 0.1 eV. Whether the flat cluster of six is the lower gave the observed wetting in 50 of 59 pairs, and wrongly said 'wets' in 9 and 'does not wet' in 0, while guessing that metals alone are wetted gets 50. No nitride, silica or passivated face was among these. A search of twice the effort from another seed, on 5 random pairs of this sort, ended over 0.1 eV lower for 3 of 10 structures and as much higher for 1 (by at most 0.6 eV, or 4% of that one's binding against free atoms).", "doubts": ["Some of these results are doubtful; see the notes after them."], "energies_eV": {"binding per atom, against lone adatoms": {"r²SCAN+rVV10": 1.38, "PBEsol": 1.27, "rev-vdW-DF2": 1.35}, "energy per atom over the bulk metal": {"r²SCAN+rVV10": 3.5, "PBEsol": 3.3, "rev-vdW-DF2": 3.22}, "binding per atom, against free atoms": {"r²SCAN+rVV10": 4.85, "PBEsol": 5.85, "rev-vdW-DF2": 5.51}}, "agreement_on_the_sign": {"binding per atom, against lone adatoms": "all 3 methods agree"}, "structures_in_r²SCAN+rVV10": {"surface_cell_ang": [[11.87, 0.0], [-4.94, 11.03]], "lowest": {"shape": "planar", "distances_between_neighbours_ang": [2.33, 2.4, 2.42], "each_atom's_nearest_in_the_slab_ang": ["O 2.47, Cl 2.55, Cl 2.61", "Cl 2.27, Cl 2.44", "Hf 2.76, Cl 2.80"], "heights_over_the_clean_slab's_highest_atom_but_H_ang": [-0.4, 1.07, 0.69], "slab_bonds_parted": {"Cl–Hf": 2}, "largest_move_of_a_slab_atom_but_H_ang": 3.87, "bader_charge_e": 1.05, "atoms'_Hirshfeld_moments_muB": [0.0, 0.0, 0.0], "moment_of_the_cell_muB": 0.0, "highest_filled_and_lowest_empty_level_on_the_mesh_from_the_vacuum_eV": [-5.32, -4.24], "binding_within_the_cluster_lifted_off_and_frozen_eV": 7.73, "binding_of_that_frozen_cluster_to_the_slab_eV": 6.82, "distance_to_its_periodic_image_ang": 10.0, "atoms_from_its_middle_ang": ["W -1.09 0.23 -0.85", "W 0.18 -1.21 0.61", "W 0.91 0.98 0.24"], "nearest_slab_atoms_ang": ["Cl -0.89 -1.35 2.61", "Cl 1.19 -3.26 -0.23", "O -2.07 0.35 -3.11", "Cl -1.71 2.69 -1.11", "Cl -3.64 0.31 -0.27", "Hf 1.81 0.07 -2.21", "Cl 1.45 3.66 -0.36", "Hf -0.73 -1.35 -3.18", "Cl -2.48 -2.19 -1.60", "Hf -0.62 1.94 -3.33", "O 1.34 1.94 -2.82"]}}, "lone_adatom": {"binding_against_the_free_atom_eV": {"r²SCAN+rVV10": 3.47, "PBEsol": 4.58, "rev-vdW-DF2": 4.16}, "in_r²SCAN+rVV10": {"each_atom's_nearest_in_the_slab_ang": ["Cl 2.25, O 2.31, Cl 2.45, Cl 2.45, Cl 2.48"], "heights_over_the_clean_slab's_highest_atom_but_H_ang": [-0.4], "slab_bonds_parted": {"Cl–Hf": 4}, "largest_move_of_a_slab_atom_but_H_ang": 2.4, "bader_charge_e": 1.02, "atoms'_Hirshfeld_moments_muB": [0.7], "moment_of_the_cell_muB": 0.0, "highest_filled_and_lowest_empty_level_on_the_mesh_from_the_vacuum_eV": [-5.57, -4.46]}}, "free_atom's_unpaired_electrons": {"r²SCAN+rVV10": 6.0, "PBEsol": 6.0, "rev-vdW-DF2": 6.0, "HSE06+D3(BJ)": 6.0}, "bulk_metal_cohesive_energy_eV": {"r²SCAN+rVV10": 8.35, "PBEsol": 9.14, "rev-vdW-DF2": 8.73}, "clean_slab_in_r²SCAN+rVV10": {"band_edges_from_the_vacuum_on_a_2x2_mesh_through_Gamma_eV": [-7.85, -4.4]}, "other_runs": "Those of the lone adatom, the clean slab and the other references are in this pair's record of two atoms, and each smaller cluster's in its own.", "notes_on_the_results": {"doubts": ["Under the lone adatom, a slab atom over 4.5 Å away moved by 0.5 Å, so its energy may include a change of the surface itself.", "Under the lowest cluster of 2, a slab atom over 4.5 Å away moved by 0.4 Å, so its energy may include a change of the surface itself.", "On the learned potentials, bonds of the slab parted under 95% of the clusters of four that were let down on it. Such structures are many, so a lower one may well have been missed, for the lone adatom too."]}, "run_times": ["relaxations with a learned potential, and not DFT, 2 runs (123 atoms): 16 to 21 s each on one shared H100.", "search for a cluster's structures on the learned potential PET-MAD-S v1.6.0 (123 atoms): 1,730 s on 8 vCPUs (Intel Xeon).", "search for a cluster's structures on the learned potential PET-OMat-S v1.0.0 (123 atoms): 2,347 s on 8 vCPUs (Intel Xeon).", "r²SCAN+rVV10 points of a first look at a cluster, in the DFT code, 3 runs (123 atoms): 754 to 1,378 s each on 8 vCPUs (AMD EPYC 9755, Intel Xeon).", "r²SCAN+rVV10 points of a first look at a cluster (first steps chosen on PET-MAD-S v1.6.0, corrected to them), in the DFT code (123 atoms): 1,087 s on 8 vCPUs (AMD EPYC 9755).", "r²SCAN+rVV10 points of a first look at a cluster (first steps chosen on PET-OMat-S v1.0.0, corrected to them), in the DFT code (123 atoms): 1,895 s on 8 vCPUs (AMD EPYC 9755).", "r²SCAN+rVV10 points of a first look at a cluster, in the DFT code, 3 runs (123 atoms): 281 to 1,099 s each on 16 vCPUs (AMD EPYC 9755, Intel Xeon, Intel Xeon 6975P-C).", "r²SCAN+rVV10 points that relax a cluster, in the DFT code (123 atoms): 151 s on 8 vCPUs (AMD EPYC 9755).", "r²SCAN+rVV10 points that relax a cluster (first steps chosen on PET-MAD-S v1.6.0, corrected to them), in the DFT code (123 atoms): 1,086 s on 8 vCPUs (AMD EPYC 9755).", "r²SCAN+rVV10 points that relax a cluster, with the search for lower states, in the DFT code (123 atoms): 2,406 s on 16 vCPUs (AMD EPYC 9755).", "PBEsol points that relax a cluster, with the search for lower states, in the DFT code (123 atoms): 1,714 s on 16 vCPUs (Intel Xeon).", "rev-vdW-DF2 points that relax a cluster, with the search for lower states, in the DFT code (123 atoms): 533 s on 16 vCPUs (AMD EPYC).", "r²SCAN+rVV10 single points of a cluster lifted off its slab, with the search for lower states, in the DFT code (3 atoms): 185 s on 8 vCPUs (Intel Xeon)."]}